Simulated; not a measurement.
{"material": "Cmcm CaTi₂O₄(001) on Fm-3m Ar(110)", "family": "metals on semiconductors and insulators", "design": {"substrate": "Ar", "film": "CaTi2O4", "fit": 1}, "method": "One abrupt interface between two stoichiometric slabs in vacuum, at 0 K, with the film strained to the substrate. Indices are on the axes of each space group's standard setting. Each crystal was relaxed beforehand in r²SCAN+rVV10 in VASP. The learned potential PET-MAD ranked its faces and endings, and with D3 chose the arrangement, and but for magnetic metals and some other magnets set the film's thinning and inner displacements and each slab's far face, which DFT holds as they are. r²SCAN+rVV10 in our DFT code (PAW, 480 eV, dipole correction) relaxed up to 6 Å on each side of the interface, and the same atoms of each slab alone, for up to three pairs of endings. The values are those of the pair with the highest work of separation less the cost of its two cuts, which is the potential's less what the bare slabs gain in DFT. Band edges are those of the unstrained bulk crystals in HSE06, plus any spin–orbit shift from r²SCAN in VASP, lined up by the atoms' potentials in each slab's middle, and followed to the interface along any field there.", "check_against_measurements": {"summary": "The barriers were compared with published measurements on 249 pairs, whatever face was measured and with a pair's two barriers related by its measured gap, and were 0.45 eV off for electrons and 0.53 for holes (root mean square), with the largest misses on wide gaps. Their differences between two substrates under one metal beat predicting none, though for electrons only narrowly without the gaps of over 5 eV, but those between two metals on one substrate didn't: they were 0.44 eV off against 0.38, though 70% of those measured at 0.2 eV or more had the right sign. The works were compared with those of 62 pairs, mostly from liquid drops on ceramics or glass and then raised by 28% (the median by which the solid metals' calculated surface energies exceed their liquids' measured surface tensions), and were 0.76 J/m² too high on average, most of all on nitrides, SiC and diamond, and their differences were worse than predicting none (1.04 against 0.54 J/m²). The dipole is unchecked. Where two metals' barriers were calculated to differ by 0.65 eV or more, the measured difference was typically a third of that, so a ranking of metals is the calculation's, and may not hold in real contacts. The 25 electron barriers that were calculated at 0.6 eV or less, with 1.5 eV or more for holes, were 0.5 eV too low on average. About a fifth of the library was added after this comparison: most of its magnets, ordered alloys and semimetals, every crystal of over 24 atoms, and those with Pr, Nd or a noble gas. Eleven electron barriers with those metals, seven of them Cr's, were then 0.77 eV off, or 0.43 without Cr on BN, which was 2.2 eV too low. Three more were stopped unfinished.", "properties": {"electron barrier": {"bar": "missed, with an error in a change of substrate of 0.63 eV, against a bar of 0.40 and 1.31 for predicting no change", "least_change_taken_as_resolved": "0.65 eV"}, "hole barrier": {"bar": "missed, with an error in a change of substrate of 0.80 eV, against a bar of 0.40 and 1.71 for predicting no change", "least_change_taken_as_resolved": "0.8 eV"}}, "failed": {"a barrier's change between two metals on one substrate": "an error of 0.44 eV, against a bar of 0.40 and 0.38 for predicting no change", "work of separation": "an error in a change of 1.04 J/m², against a bar of 0.45 and 0.54 for predicting no change"}}, "known_limit": "Against measurements of liquid metals on crystals with a gap, this method's works of separation did worse than predicting no change. They are those of ideal, clean faces, and can be many times the measured ones, above all on diamond, SiC and nitrides. Our DFT code often warns that a k-mesh, which is shifted off Γ, lacks the crystal's symmetry. For 107 bulk crystals with that warning, the HSE06 gaps were within 0.1 eV of VASP's. Its effect on the slabs is untested.", "warnings": ["Nothing tests how far the two crystals would react in time, or whether this interface could be grown. Other faces, endings or oxygen contents can give very different values."], "caution": "Some of these results are doubtful; see the notes after them.", "substrate": {"formula": "Ar", "space_group": "Fm-3m", "lattice_lengths_A": [5.176, 5.176, 5.176], "face": "(110)", "cells_in_the_ending": 1, "outer_planes_before_relaxing": "Ar, Ar at 1.8 Å", "hse06_gap_eV": 10.41, "r2scan_rvv10_gap_without_spin_orbit_coupling_eV": 9.53, "spin_orbit_coupling_included": false, "bare_ionisation_energy_eV": 10.9, "bare_electron_affinity_eV": 0.49}, "film": {"formula": "CaTi2O4", "space_group": "Cmcm", "lattice_lengths_A": [3.07, 9.7, 10.027], "face": "(001)", "cells_in_the_ending": 1, "outer_planes_before_relaxing": "O, Ti at 0.4 Å, O at 1.1 Å, Ti at 1.7 Å", "on_the_relaxed_bare_face": "each element's outermost atom lies at a depth of 0.0 Å for O, 0.6 Å for Ti and 3.5 Å for Ca", "note": "The lattice lengths are the unstrained crystal's, and the bare levels the strained film's.", "bare_work_function_eV": 2.86}, "fit": "5 cells of CaTi₂O₄(001) on 4 of Ar(110), with [1-10] along [001], in 75.8 Å² and 145 atoms; the film is strained by +2.7% and −0.9% in the plane and −0.5% along its normal", "values": {"electron_barrier_eV": 1.87, "hole_barrier_eV": 8.55, "work_of_separation_J_per_m2": 0.16, "shortest_distance_across_A": 2.87, "interface_dipole_eV": 0.5}, "standard_errors": {}, "definitions": {"electron_barrier_eV": "The substrate's conduction edge less the Fermi level.", "hole_barrier_eV": "The Fermi level less the substrate's valence edge.", "work_of_separation_J_per_m2": "The energy to part the interface into two relaxed slabs, with the film still strained.", "shortest_distance_across_A": "The shortest distance between an atom of the substrate and one of the film.", "interface_dipole_eV": "How far joining raises the film's levels against the substrate's, from where a common vacuum level puts them."}, "search": ["the learned potential PET-MAD, with D3's dispersion, relaxed 32 placings of 2 pairs of endings, and has a work of separation of 0.18 J/m² for this one", "CaTi₂O₄ ends, before relaxing and in one cell of its face, in O, Ti at 0.4 Å, O at 1.1 Å, Ti at 1.7 Å"], "other_endings": ["in the same DFT with CaTi₂O₄ ending in CaO, O at 1.4 Å, Ti at 1.9 Å, O at 2.5 Å, which ranks 0.09 J/m² behind: electron barrier 0.27 eV, hole barrier 10.14 eV, dipole +1.77 eV and work of separation 0.09 J/m², with a bare work function of 2.52 eV for CaTi₂O₄ and Ca–Ar nearest across (its joined cell's furthest atom, of Ar, moved 1.76 Å; less sure, for a rearranged joined cell)"], "bonding": "shortest distance across 2.87 Å (Ti–Ar, the film's atom first); contacts within 1.17 times their covalent radii and 0.7 Å of both atoms' shortest: Ti–Ar 4.0 per nm² at 2.87–3.01 Å", "structure": {"cell_A": [[0.0, 5.176, 0.0], [-14.641, 0.0, 0.0], [0.0, 0.0, 48.0]], "symbols": "Ar Ar Ar Ar Ar Ar Ar Ar Ar Ar Ar Ar Ar Ar Ar Ar Ar Ar Ar Ar Ar Ar Ar Ar Ar Ar Ar Ar Ar Ar Ar Ar Ar Ar Ar Ar Ar Ar Ar Ar Ca O O Ti O Ti O Ca O O Ti O Ti O Ca O O Ti O Ti O Ca O O Ti O Ti O Ca O O Ti O Ti O Ca O O Ti O Ti O Ca O O Ti O Ti O Ca O O Ti O Ti O Ca O O Ti O Ti O Ca O O Ti O Ti O Ca O O Ti O Ti O Ca O O Ti O Ti O Ca O O Ti O Ti O Ca O O Ti O Ti O Ca O O Ti O Ti O", "substrate_atoms": 40, "positions_from_the_learned_potential_A": [[-9.17, 2.59, 7.35], [-10.99, 5.17, 9.28], [-9.16, 2.58, 11.19], [-10.98, 0.0, 13.19], [-9.15, 2.59, 15.02], [-10.98, 0.0, 16.85], [-9.15, 2.59, 18.68], [-10.98, 0.06, 20.55], [-9.04, 2.82, 22.22], [-10.39, 0.45, 24.27], [-5.51, 2.59, 7.35], [-7.33, 5.17, 9.28], [-5.5, 2.58, 11.19], [-7.32, 0.0, 13.19], [-5.49, 2.59, 15.02], [-7.32, 0.0, 16.85], [-5.49, 2.59, 18.68], [-7.05, 0.11, 20.78], [-5.05, 2.04, 23.05], [-7.22, 3.67, 25.14], [-1.85, 2.59, 7.35], [-3.67, 5.17, 9.28], [-1.84, 2.58, 11.19], [-3.66, 0.0, 13.19], [-1.83, 2.59, 15.02], [-3.66, 0.0, 16.85], [-1.83, 2.59, 18.68], [-3.4, 5.14, 20.63], [-1.62, 3.11, 23.07], [-3.71, 4.83, 25.21], [-12.83, 2.59, 7.35], [-0.01, 5.17, 9.28], [-12.82, 2.58, 11.19], [0.0, 0.0, 13.19], [-12.81, 2.59, 15.02], [0.0, 0.0, 16.85], [-12.81, 2.59, 18.68], [-14.4, 0.54, 21.31], [-12.7, 3.11, 23.48], [-0.11, 0.75, 25.19], [-5.39, 5.14, 40.61], [-6.36, 3.17, 40.65], [-4.28, 1.66, 39.39], [-6.15, 2.49, 38.94], [-2.13, 0.01, 38.26], [-3.97, 0.65, 37.63], [-5.85, 1.45, 37.22], [-4.71, 3.04, 35.8], [-3.78, 0.06, 35.8], [-5.85, 1.46, 34.37], [-3.97, 0.64, 33.94], [-2.14, 0.01, 33.31], [-6.16, 2.49, 32.67], [-4.27, 1.67, 32.24], [-5.41, 0.07, 30.85], [-6.35, 3.07, 30.82], [-4.29, 1.71, 29.48], [-6.17, 2.54, 28.91], [-2.17, 0.11, 28.4], [-4.01, 0.82, 27.87], [-5.84, 1.38, 27.33], [-8.32, 4.1, 40.61], [-9.29, 2.13, 40.65], [-7.2, 0.62, 39.39], [-9.08, 1.46, 38.94], [-5.06, 4.16, 38.26], [-6.9, 4.79, 37.63], [-8.78, 0.42, 37.22], [-7.64, 2.0, 35.8], [-6.71, 4.2, 35.8], [-8.78, 0.42, 34.37], [-6.9, 4.78, 33.94], [-5.06, 4.15, 33.31], [-9.09, 1.45, 32.67], [-7.2, 0.64, 32.24], [-8.34, 4.21, 30.85], [-9.27, 2.04, 30.83], [-7.22, 0.67, 29.48], [-9.11, 1.51, 28.92], [-5.09, 4.26, 28.4], [-6.94, 4.96, 27.89], [-8.77, 0.35, 27.34], [-11.24, 3.07, 40.61], [-12.21, 1.1, 40.65], [-10.13, 4.76, 39.39], [-12.01, 0.42, 38.94], [-7.99, 3.12, 38.26], [-9.83, 3.76, 37.63], [-11.71, 4.56, 37.22], [-10.56, 0.96, 35.8], [-9.64, 3.17, 35.8], [-11.71, 4.56, 34.37], [-9.83, 3.75, 33.94], [-7.99, 3.12, 33.31], [-12.02, 0.42, 32.67], [-10.13, 4.78, 32.24], [-11.27, 3.18, 30.86], [-12.2, 1.0, 30.82], [-10.15, 4.81, 29.49], [-12.04, 0.47, 28.92], [-8.03, 3.22, 28.4], [-9.87, 3.93, 27.89], [-11.7, 4.48, 27.33], [-14.17, 2.03, 40.61], [-0.5, 0.06, 40.65], [-13.06, 3.73, 39.39], [-0.3, 4.56, 38.94], [-10.92, 2.08, 38.26], [-12.76, 2.72, 37.63], [-14.64, 3.52, 37.22], [-13.49, 5.11, 35.8], [-12.56, 2.13, 35.8], [-14.64, 3.53, 34.37], [-12.76, 2.71, 33.94], [-10.92, 2.08, 33.31], [-0.3, 4.56, 32.67], [-13.06, 3.75, 32.24], [-14.2, 2.14, 30.85], [-0.49, 5.14, 30.82], [-13.08, 3.78, 29.49], [-0.33, 4.6, 28.92], [-10.95, 2.18, 28.39], [-12.8, 2.89, 27.89], [-14.62, 3.45, 27.33], [-2.46, 1.0, 40.61], [-3.43, 4.2, 40.65], [-1.35, 2.69, 39.39], [-3.23, 3.53, 38.94], [-13.85, 1.05, 38.26], [-1.04, 1.69, 37.63], [-2.92, 2.49, 37.22], [-1.78, 4.07, 35.8], [-0.85, 1.09, 35.8], [-2.93, 2.49, 34.37], [-1.04, 1.68, 33.94], [-13.85, 1.05, 33.31], [-3.23, 3.52, 32.67], [-1.35, 2.71, 32.24], [-2.49, 1.1, 30.85], [-3.42, 4.11, 30.82], [-1.37, 2.74, 29.48], [-3.25, 3.56, 28.92], [-13.88, 1.15, 28.41], [-1.07, 1.84, 27.88], [-2.91, 2.41, 27.33]], "relaxed_positions_A": [[-9.17, 2.59, 7.35], [-10.99, 5.17, 9.28], [-9.16, 2.58, 11.19], [-10.98, 0.0, 13.19], [-9.15, 2.59, 15.02], [-10.98, 0.0, 16.85], [-9.15, 2.59, 18.68], [-10.94, 0.07, 20.62], [-9.0, 2.77, 22.3], [-10.4, 0.43, 24.41], [-5.51, 2.59, 7.35], [-7.33, 5.17, 9.28], [-5.5, 2.58, 11.19], [-7.32, 0.0, 13.19], [-5.49, 2.59, 15.02], [-7.32, 0.0, 16.85], [-5.49, 2.59, 18.68], [-7.12, 0.06, 20.66], [-5.09, 2.12, 22.93], [-7.09, 3.72, 25.2], [-1.85, 2.59, 7.35], [-3.67, 5.17, 9.28], [-1.84, 2.58, 11.19], [-3.66, 0.0, 13.19], [-1.83, 2.59, 15.02], [-3.66, 0.0, 16.85], [-1.83, 2.59, 18.68], [-3.46, 5.13, 20.64], [-1.63, 3.05, 23.01], [-3.67, 4.84, 25.22], [-12.83, 2.59, 7.35], [-0.01, 5.17, 9.28], [-12.82, 2.58, 11.19], [0.0, 0.0, 13.19], [-12.81, 2.59, 15.02], [0.0, 0.0, 16.85], [-12.81, 2.59, 18.68], [-14.45, 0.47, 21.24], [-12.7, 3.1, 23.48], [-0.19, 0.69, 25.21], [-5.39, 5.14, 40.6], [-6.36, 3.17, 40.63], [-4.28, 1.66, 39.38], [-6.16, 2.49, 38.93], [-2.14, 0.02, 38.25], [-3.98, 0.65, 37.61], [-5.86, 1.46, 37.21], [-4.71, 3.04, 35.79], [-3.79, 0.06, 35.79], [-5.86, 1.46, 34.36], [-3.98, 0.65, 33.93], [-2.14, 0.02, 33.3], [-6.16, 2.49, 32.66], [-4.28, 1.68, 32.23], [-5.43, 0.08, 30.83], [-6.36, 3.08, 30.81], [-4.3, 1.71, 29.45], [-6.18, 2.55, 28.9], [-2.17, 0.08, 28.37], [-4.01, 0.81, 27.83], [-5.84, 1.37, 27.29], [-8.32, 4.11, 40.6], [-9.29, 2.14, 40.63], [-7.21, 0.62, 39.38], [-9.09, 1.46, 38.93], [-5.07, 4.16, 38.25], [-6.91, 4.79, 37.61], [-8.79, 0.42, 37.21], [-7.64, 2.0, 35.79], [-6.71, 4.2, 35.79], [-8.79, 0.42, 34.36], [-6.91, 4.79, 33.93], [-5.07, 4.16, 33.3], [-9.09, 1.45, 32.66], [-7.21, 0.64, 32.23], [-8.35, 4.22, 30.83], [-9.29, 2.05, 30.81], [-7.23, 0.67, 29.46], [-9.11, 1.51, 28.91], [-5.09, 4.23, 28.37], [-6.94, 4.95, 27.85], [-8.78, 0.34, 27.31], [-11.25, 3.07, 40.6], [-12.22, 1.1, 40.63], [-10.14, 4.77, 39.38], [-12.02, 0.42, 38.93], [-8.0, 3.12, 38.25], [-9.83, 3.76, 37.61], [-11.71, 4.56, 37.21], [-10.57, 0.97, 35.79], [-9.64, 3.17, 35.79], [-11.72, 4.56, 34.36], [-9.83, 3.75, 33.93], [-8.0, 3.12, 33.3], [-12.02, 0.42, 32.66], [-10.14, 4.78, 32.23], [-11.28, 3.19, 30.84], [-12.22, 1.01, 30.81], [-10.17, 4.81, 29.47], [-12.04, 0.48, 28.91], [-8.02, 3.2, 28.39], [-9.87, 3.92, 27.86], [-11.7, 4.47, 27.29], [-14.18, 2.04, 40.6], [-0.51, 0.07, 40.63], [-13.07, 3.73, 39.38], [-0.3, 4.57, 38.93], [-10.92, 2.09, 38.25], [-12.76, 2.72, 37.61], [-14.64, 3.53, 37.21], [-13.5, 5.11, 35.79], [-12.57, 2.13, 35.79], [-14.64, 3.53, 34.36], [-12.76, 2.72, 33.93], [-10.93, 2.09, 33.3], [-0.31, 4.56, 32.66], [-13.07, 3.75, 32.23], [-14.22, 2.15, 30.83], [-0.51, 5.15, 30.81], [-13.09, 3.78, 29.47], [-0.33, 4.61, 28.91], [-10.95, 2.16, 28.38], [-12.8, 2.88, 27.86], [-14.61, 3.43, 27.3], [-2.47, 1.0, 40.6], [-3.44, 4.21, 40.63], [-1.35, 2.69, 39.38], [-3.23, 3.53, 38.93], [-13.85, 1.05, 38.25], [-1.05, 1.69, 37.61], [-2.93, 2.49, 37.21], [-1.78, 4.07, 35.79], [-0.86, 1.1, 35.79], [-2.93, 2.49, 34.36], [-1.05, 1.68, 33.93], [-13.86, 1.05, 33.3], [-3.24, 3.52, 32.66], [-1.35, 2.71, 32.23], [-2.5, 1.12, 30.83], [-3.43, 4.12, 30.81], [-1.38, 2.74, 29.45], [-3.25, 3.57, 28.9], [-13.87, 1.12, 28.39], [-1.08, 1.83, 27.84], [-2.91, 2.4, 27.29]], "largest_force_eV_per_A": 0.029}, "notes_on_the_results": {"warnings": ["The joined cell has rearranged, moving an atom of Ar in Ar by 1.8 Å, and another search could end elsewhere."]}, "run_times": ["structure search with the learned potential PET-MAD and D3 (145 atoms): 258 s on 16 vCPUs (AMD EPYC).", "r²SCAN+rVV10 potentials and edges of a bulk crystal in our DFT code (1 atoms): 9 s on 16 vCPUs (Intel Xeon).", "HSE06 band edges of a bulk crystal in our DFT code (1 atoms): 5 s on 16 vCPUs (AMD EPYC).", "r²SCAN+rVV10 relaxation of a slab in our DFT code, 2 runs (40 to 145 atoms): 36 to 517 s each on 16 vCPUs (Intel Xeon).", "r²SCAN+rVV10 single point of a slab in our DFT code, 2 runs (40 to 145 atoms): 37 to 288 s each on 16 vCPUs (Intel Xeon).", "r²SCAN+rVV10 relaxation of a slab in our DFT code, 3 runs (105 to 145 atoms): 792 to 5,351 s each on 16 vCPUs (Intel Xeon).", "r²SCAN+rVV10 single point of a slab in our DFT code, 3 runs (105 to 145 atoms): 326 to 1,520 s each on 16 vCPUs (Intel Xeon)."]}